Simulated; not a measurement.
{"subject": "Segregation of Ru to the Σ27 (115)[1-10] symmetric tilt boundary of Cu (fcc)", "series": ["Guests at the Σ27 (115)[1-10] symmetric tilt boundary of Cu (fcc), in which the guest changes", "Ru at the grain boundaries of Cu (fcc), in which the boundary changes", "Ru at the Σ27 (115)[1-10] symmetric tilt boundary of fcc metals, in which the host changes"], "method": "Plane-wave PAW r²SCAN, at a cutoff of 450 eV, with no spin–orbit coupling, zero-point energy or entropy. The periodic cell has 216 sites and one guest for every 1.00 nm² of the boundary, 7.6 Å from its images. Its size is fixed, and its second boundary, whose atoms are held, is 12.5 Å away. The learned potential PET-MAD proposed forms at the boundary from 25 starts. r²SCAN relaxed 7 of those forms, mostly the likeliest to be lowest. The perfect crystal, in a cell of 108 sites, was searched likewise. The starts had the guest both on sites and in holes, and an atom that it replaces goes to the perfect crystal. A guest beside a vacancy wasn't tried, and a large one may lie lower there. Relaxations ran to 0.015 eV/Å, looser than the program's default, on 3 k-points with a Gaussian smearing of 0.25 eV. Each energy is a single point on 24 k-points, at a smearing of 0.15 eV, with a search for lower electronic states, extrapolated to no smearing. In those the program solves a few k-points and interpolates to the rest, which isn't its default, and the search's trials take a coarser mesh. The other cells' meshes are about as dense. The other methods are such single points on r²SCAN's lowest structures, scaled to their own volume of Cu: PBEsol (360 eV, lengths × 0.9964) and RPBE (360 eV, lengths × 1.0269). Neighbours are an element's atoms up to 1.25 times as far as its nearest. A segregation energy is a form's energy less that of the guest's lowest form in the perfect crystal, so a negative one means that the boundary binds it. Whether the guest would dissolve or precipitate isn't tested.", "known_errors": "In our tests on 14 cases in metals, twice the area moved the lowest segregation energy by 0.04 eV on average (6% of the mean size, and at most 0.20 eV), and the change in the work of separation by 0.05 eV on average (5% of the mean size, and at most 0.39 eV). Harder searches on other potentials found a form over 0.05 eV lower, in the bulk or at the boundary, in none of 40 random cases, and on the faces in 1 of 40.", "lab_check": "This sort missed its lab check, of segregation energies in metals. Differences between guests' enthalpies in one metal were off by 0.43 eV, or 139% of their measured size. The median of three of our higher-energy boundaries stood for a polycrystal. Ours is the lowest site's energy at 0 K, while a measurement is made hot, and averages over many sites.", "clean_boundary": {"method": "r²SCAN", "crystal": "fcc", "sigma": 27, "disorientation_deg": 31.59, "energy_J_m2": 0.767, "excess_volume_A": 0.1, "work_of_separation_J_m2": 3.08, "roomiest_hole_radius_A": 1.9, "roomiest_hole_radius_in_the_bulk_A": 1.79, "repeat_in_coincidence_cells": 2, "found_by": "A search of 4,129 trials on interatomic potentials, ranked by the learned PET-MAD, varied the grains' slide, the boundary's number of atoms and its repeat, at the crystal's composition. r²SCAN relaxed the lowest candidates, and this is the lowest of those that ended soundly, or the simplest that ties with it. Another form lies within 3% of its energy."}, "in_the_perfect_crystal": [{"form": "in place of Cu", "r²SCAN": {"site_without_the_guest": {"neighbours": "12 Cu at a mean 2.53 Å", "Voronoi_volume_A3": 11.4}, "guest_to_neighbours_A": {"Cu": [2.55, 2.55, 2.56, 2.56, 2.56, 2.56, 2.56, 2.56, 2.56, 2.56, 2.56, 2.56]}, "guest_Voronoi_volume_A3": 11.8, "largest_move_of_the_host_A": 0.03, "guest_Bader_charge_e": -0.25}}], "at_the_boundary": [{"form": "in place of Cu, 3.0 Å from the plane (the roomiest site)", "such_places_per_nm2": 6.02, "r²SCAN": {"site_without_the_guest": {"neighbours": "13 Cu at a mean 2.64 Å", "Voronoi_volume_A3": 12.6}, "guest_to_neighbours_A": {"Cu": [2.55, 2.55, 2.61, 2.62, 2.64, 2.65, 2.66, 2.67, 2.67, 2.68, 2.68, 2.73, 2.81]}, "guest_Voronoi_volume_A3": 12.8, "largest_move_of_the_host_A": 0.05, "guest_Bader_charge_e": -0.2, "segregation_energy_eV": -0.19}}, {"form": "in place of Cu, 1.0 Å from the plane", "such_places_per_nm2": 6.02, "r²SCAN": {"site_without_the_guest": {"neighbours": "12 Cu at a mean 2.57 Å", "Voronoi_volume_A3": 12.0}, "guest_to_neighbours_A": {"Cu": [2.54, 2.55, 2.55, 2.55, 2.55, 2.57, 2.57, 2.61, 2.66, 2.66, 2.69, 2.7]}, "guest_Voronoi_volume_A3": 12.4, "largest_move_of_the_host_A": 0.08, "guest_Bader_charge_e": -0.22, "segregation_energy_eV": -0.07}}, {"form": "in place of Cu, 2.0 Å from the plane", "such_places_per_nm2": 6.02, "r²SCAN": {"site_without_the_guest": {"neighbours": "12 Cu at a mean 2.56 Å", "Voronoi_volume_A3": 11.7}, "guest_to_neighbours_A": {"Cu": [2.48, 2.49, 2.54, 2.55, 2.55, 2.57, 2.57, 2.62, 2.62, 2.62, 2.62, 2.82]}, "guest_Voronoi_volume_A3": 12.2, "largest_move_of_the_host_A": 0.08, "guest_Bader_charge_e": -0.24, "segregation_energy_eV": 0.0}}, {"form": "in place of Cu, 2.6 Å from the plane", "such_places_per_nm2": 6.02, "r²SCAN": {"site_without_the_guest": {"neighbours": "12 Cu at a mean 2.54 Å", "Voronoi_volume_A3": 11.5}, "guest_to_neighbours_A": {"Cu": [2.53, 2.53, 2.54, 2.54, 2.55, 2.55, 2.55, 2.58, 2.58, 2.58, 2.59, 2.64]}, "guest_Voronoi_volume_A3": 11.9, "largest_move_of_the_host_A": 0.06, "guest_Bader_charge_e": -0.25, "segregation_energy_eV": 0.04}}, {"form": "in place of Cu, 0.3 Å from the plane", "such_places_per_nm2": 6.02, "r²SCAN": {"site_without_the_guest": {"neighbours": "12 Cu at a mean 2.55 Å", "Voronoi_volume_A3": 11.5}, "guest_to_neighbours_A": {"Cu": [2.49, 2.49, 2.54, 2.54, 2.55, 2.56, 2.56, 2.57, 2.58, 2.58, 2.64, 2.85, 3.1]}, "guest_Voronoi_volume_A3": 12.0, "largest_move_of_the_host_A": 0.11, "guest_Bader_charge_e": -0.24, "segregation_energy_eV": 0.07}}, {"form": "in place of Cu, 1.0 Å from the plane", "such_places_per_nm2": 6.02, "r²SCAN": {"site_without_the_guest": {"neighbours": "12 Cu at a mean 2.53 Å", "Voronoi_volume_A3": 11.4}, "guest_to_neighbours_A": {"Cu": [2.45, 2.46, 2.53, 2.53, 2.54, 2.54, 2.54, 2.54, 2.62, 2.62, 2.73, 2.73]}, "guest_Voronoi_volume_A3": 11.9, "largest_move_of_the_host_A": 0.1, "guest_Bader_charge_e": -0.25, "segregation_energy_eV": 0.11}}, {"form": "in place of Cu, 2.3 Å from the plane (the tightest site)", "such_places_per_nm2": 6.02, "r²SCAN": {"site_without_the_guest": {"neighbours": "12 Cu at a mean 2.50 Å", "Voronoi_volume_A3": 11.0}, "guest_to_neighbours_A": {"Cu": [2.48, 2.48, 2.51, 2.52, 2.53, 2.53, 2.54, 2.54, 2.55, 2.55, 2.56, 2.62]}, "guest_Voronoi_volume_A3": 11.5, "largest_move_of_the_host_A": 0.09, "guest_Bader_charge_e": -0.26, "segregation_energy_eV": 0.18}}], "lowest_form": {"segregation_energy_eV": {"r²SCAN": -0.19, "PBEsol": -0.19, "RPBE": -0.09}, "agreement": "The methods agree on the sign. In r²SCAN, PBEsol and RPBE the boundary binds the guest. They span 0.10 eV, or 53% of the largest."}, "cohesion": {"method": "The cell is parted at the weakest cut that was found for the clean boundary (others may be as weak) by 13 Å of vacuum, with a dipole correction, and relaxed. The change in the work of separation is the guest's energy on the faces less that in its lowest form at the boundary (Rice and Wang's measure), so a positive one strengthens it and a negative one embrittles it. This is ideal brittle parting, with no plasticity, and it matters only as far as the guest gathers there. r²SCAN relaxed 4 of the potential's forms on the faces.", "lab_check": "This sort passed its lab check, of the sign of a guest's effect on cohesion in metals. Most of those measurements are loose, and the size of the change is unchecked.", "with_the_guest_in_its_lowest_form_on_or_just_under_either_face": {"form": "in place of Cu, 2.4 Å beneath the outermost plane of a face", "r²SCAN": {"site_without_the_guest": {"neighbours": "12 Cu at a mean 2.53 Å", "Voronoi_volume_A3": 11.4}, "guest_to_neighbours_A": {"Cu": [2.45, 2.45, 2.54, 2.55, 2.56, 2.56, 2.57, 2.57, 2.58, 2.58, 2.59, 2.67]}, "guest_Voronoi_volume_A3": 11.8, "largest_move_of_the_host_A": 0.1, "guest_Bader_charge_e": -0.24, "change_in_work_function_eV": -0.04, "segregation_energy_eV": 0.01}, "change_in_work_of_separation_eV_per_guest": {"r²SCAN": 0.2, "PBEsol": 0.21, "RPBE": 0.08}, "at_this_coverage": {"r²SCAN": {"J_m2": 0.03, "percent_of_the_clean_work": 1.0}}, "agreement": "The methods agree on the sign. In r²SCAN, PBEsol and RPBE it raises the work of separation of the boundary. They span 0.13 eV, or 62% of the largest."}, "with_the_guest_left_where_that_cut_finds_it": "That cut misses the guest, which stays 3.1 Å under a face."}, "structure": {"about": "The lowest form at the boundary, relaxed in r²SCAN, in Å, from the guest outwards. The boundary is normal to z.", "cell": [[7.585, 0.0, 0.0], [0.0, 13.138, 0.0], [0.0, 0.0, 24.966]], "atoms": "Ru 0.00 0.00 0.00; Cu 2.55 0.00 -0.02; Cu -2.55 0.00 -0.02; Cu 1.26 -2.07 0.98; Cu -1.28 -2.07 0.97; Cu -0.01 2.62 0.35; Cu 1.25 1.22 1.99; Cu -1.28 1.22 1.99; Cu -1.26 -0.65 -2.26; Cu 1.26 -0.65 -2.26; Cu 1.26 1.71 -1.63; Cu -1.27 1.71 -1.63; Cu -0.01 -2.46 -1.18; Cu -0.01 -0.85 2.68; Cu 2.52 2.60 0.34; Cu -2.54 2.60 0.34; Cu 2.52 -2.45 -1.18; Cu -2.53 -2.45 -1.18; Cu 2.51 -0.85 2.69; Cu -2.54 -0.85 2.69; Cu 0.00 1.02 -3.69; Cu 3.78 -2.05 0.96; Cu 3.78 1.21 1.98; Cu 3.79 1.70 -1.62; Cu 3.79 -0.66 -2.26; Cu 1.25 -4.30 -0.10; Cu -1.28 -4.30 -0.10; Cu 1.25 4.15 -1.26; Cu -1.28 4.15 -1.26; Cu -0.01 -4.05 2.04; Cu 0.00 -1.40 -4.34; Cu 1.24 3.76 2.27; Cu -1.28 3.76 2.27; Cu 1.25 0.49 4.38; Cu -2.53 1.01 -3.69; Cu -1.28 0.49 4.38; Cu 2.53 1.01 -3.69; Cu 1.26 -3.17 -3.26; Cu -0.02 2.58 3.95; Cu -1.27 -3.17 -3.26; Cu -0.01 3.40 -3.27; Cu 1.25 -2.82 3.69; Cu -1.28 -2.82 3.69; Cu -0.02 5.10 0.68; Cu 2.52 -4.05 2.04; Cu -2.54 -4.04 2.04; Cu -2.53 -1.40 -4.34; Cu 2.53 -1.40 -4.34; Cu 2.51 2.57 3.94; Cu 2.52 3.40 -3.27; Cu -2.53 3.40 -3.26; Cu -2.55 2.57 3.94; Cu -0.01 -4.94 -2.18; Cu -0.02 -1.46 5.26; Cu 2.51 5.09 0.68; Cu 3.78 -4.29 -0.10; Cu -2.55 5.09 0.68; Cu 3.78 4.14 -1.26; Cu 3.77 3.75 2.26; Cu 3.78 0.49 4.37; Cu -1.26 0.24 -5.69; Cu 1.27 0.24 -5.69; Cu 3.79 -3.16 -3.25; Cu 2.52 -4.94 -2.18; Cu -2.54 -4.94 -2.18; Cu 3.78 -2.81 3.68; Cu 2.51 -1.46 5.26; Cu -2.55 -1.46 5.26; Cu -1.26 2.65 -5.27; Cu 1.27 2.65 -5.27; Cu 1.25 -6.11 1.59; Cu -1.28 -6.11 1.59; Cu -0.01 5.79 -2.84; Cu -0.01 5.70 3.27; Cu 0.00 -3.89 -5.33; Cu 1.25 2.30 6.08; Cu -1.28 2.30 6.08; Cu 1.25 6.55 -0.84; Cu -1.28 6.55 -0.84; Cu 1.26 -5.38 3.99; Cu -1.27 -5.38 3.99; Cu -3.78 0.24 -5.69; Cu -1.26 -2.05 -6.42; Cu 1.27 -2.05 -6.42; Cu -0.01 -3.95 5.61; Cu 1.25 4.56 5.03; Cu 1.24 0.00 6.80; Cu -1.28 4.56 5.03; Cu -1.29 0.00 6.80; Cu 2.52 5.78 -2.84; Cu -2.54 5.78 -2.84; Cu -3.79 2.65 -5.27; Cu 2.52 5.70 3.27; Cu -2.54 5.70 3.27; Cu 2.53 -3.88 -5.33; Cu -2.53 -3.88 -5.33; Cu 1.26 5.09 -4.91; Cu -1.27 5.09 -4.91; Cu 1.26 -5.69 -4.27; Cu -1.27 -5.69 -4.27; Cu 2.52 -3.95 5.61; Cu -2.54 -3.95 5.61; Cu 3.78 -6.12 1.58; Cu 0.01 1.70 -7.22; Cu 3.78 2.30 6.08; Cu 3.78 6.55 -0.84; Cu 3.78 -5.38 3.99; Cu 1.25 -2.41 7.21; Cu -1.28 -2.41 7.21; Cu -3.79 -2.05 -6.42; Cu 3.77 0.00 6.79; Cu 3.78 4.56 5.03; Cu -2.52 1.70 -7.22; Cu 2.54 1.70 -7.22; Cu 3.79 5.09 -4.90; Cu 0.00 4.20 -6.87; Cu 3.78 -5.69 -4.27; Cu -1.26 -0.23 -8.11; Cu 1.27 -0.23 -8.11; Cu -0.01 4.12 7.16; Cu -0.01 1.64 8.15; Cu -2.53 4.20 -6.87; Cu 2.53 4.20 -6.87; Cu 3.78 -2.41 7.21; Cu 2.52 4.12 7.16; Cu -2.54 4.12 7.16; Cu 2.51 1.63 8.15; Cu -2.54 1.63 8.15; Cu -1.26 -4.31 -7.47; Cu 1.27 -4.31 -7.47; Cu -0.01 -0.78 8.79; Cu 0.01 -2.31 -8.55; Cu -0.01 -6.54 5.99; Cu -3.79 -0.23 -8.11; Cu 1.26 -4.84 7.58; Cu -1.27 -4.84 7.58; Cu 0.00 -6.35 -6.50; Cu 2.52 -0.78 8.79; Cu -2.54 -0.78 8.79; Cu -2.52 -2.31 -8.55; Cu 2.53 -2.31 -8.55; Cu 2.52 -6.54 5.99; Cu -2.53 -6.54 5.99; Cu -1.26 3.06 -8.79; Cu 1.27 3.06 -8.79; Cu -3.79 -4.31 -7.47; Cu 2.53 -6.35 -6.50; Cu -2.53 -6.35 -6.50; Cu 0.00 -3.16 9.22; Cu 3.79 -4.84 7.58; Cu 0.01 1.10 -9.79; Cu 1.26 3.40 9.23; Cu -1.27 3.40 9.23; Cu -3.79 3.06 -8.79; Cu 2.53 -3.16 9.22; Cu -2.53 -3.16 9.22; Cu -2.52 1.10 -9.79; Cu 2.53 1.10 -9.79; Cu -1.26 5.94 8.22; Cu 1.26 5.94 8.22; Cu -1.26 5.61 -8.50; Cu 1.27 5.61 -8.50; Cu 1.25 0.88 10.23; Cu -1.27 0.88 10.23; Cu 3.79 3.40 9.22; Cu -1.26 -0.96 -10.51; Cu 1.27 -0.96 -10.51; Cu 0.01 -5.47 -9.22; Cu 3.79 5.93 8.21; Cu -3.79 5.61 -8.50; Cu -1.26 -3.51 -10.22; Cu 1.27 -3.51 -10.22; Cu 3.78 0.88 10.23; Cu -2.52 -5.47 -9.22; Cu 2.53 -5.47 -9.22; Cu 1.26 -1.48 10.86; Cu -1.27 -1.48 10.86; Cu 0.00 -5.54 9.65; Cu -3.79 -0.96 -10.51; Cu 0.01 4.26 -10.46; Cu -2.52 -5.55 9.64; Cu 2.53 -5.55 9.64; Cu -3.79 -3.51 -10.22; Cu 0.00 5.18 10.29; Cu -2.52 4.26 -10.46; Cu 2.53 4.26 -10.46; Cu 3.79 -1.48 10.86; Cu 0.00 2.69 11.29; Cu -2.53 5.18 10.29; Cu 2.53 5.18 10.29; Cu -1.26 2.26 -11.54; Cu 1.27 2.26 -11.54; Cu 2.53 2.69 11.29; Cu -2.53 2.69 11.29; Cu -1.26 -3.91 11.22; Cu 1.27 -3.91 11.22; Cu -3.79 2.26 -11.54; Cu 0.00 -2.37 -12.14; Cu 0.00 0.22 12.46; Cu -3.79 -3.91 11.22; Cu -2.53 -2.37 -12.14; Cu 2.53 -2.37 -12.14; Cu -1.26 6.33 -10.90; Cu 1.27 6.33 -10.90; Cu 2.53 0.22 12.46; Cu -2.53 0.22 12.46; Cu 0.01 -4.86 -11.80; Cu -2.52 -4.86 -11.80; Cu 2.54 -4.86 -11.79; Cu -3.79 6.33 -10.90; Cu -1.26 4.52 12.37; Cu 1.27 4.52 12.37; Cu -1.25 -6.32 11.64; Cu 1.28 -6.32 11.64; Cu -3.79 4.52 12.37; Cu -3.78 -6.32 11.64"}, "run_times": ["relaxations with the learned potential PET-MAD, which propose the guest's sites, 3 runs (108 to 216 atoms): 247 to 323 s each on 16 vCPUs (AMD EPYC).", "r²SCAN relaxation, 4 runs (108 to 109 atoms): 95 to 353 s each on 8 vCPUs (AMD EPYC).", "r²SCAN single point, with a search for lower electronic states, in the DFT code (108 atoms): 354 s on 16 vCPUs (AMD EPYC).", "r²SCAN single point, with a search for lower electronic states, in the DFT code (108 atoms): 28 s on one H200.", "PBEsol stresses of the perfect crystal, for its lattice, in the DFT code (1 atoms): 4 s on 16 vCPUs (AMD EPYC).", "PBEsol single point, with a search for lower electronic states, in the DFT code, 2 runs (108 atoms): 319 to 565 s each on 8 vCPUs (AMD EPYC).", "RPBE stresses of the perfect crystal, for its lattice, in the DFT code (1 atoms): 5 s on 16 vCPUs (AMD EPYC).", "RPBE single point, with a search for lower electronic states, in the DFT code, 2 runs (108 atoms): 466 to 758 s each on 8 vCPUs (AMD EPYC).", "r²SCAN relaxation, 10 runs (216 atoms): 172 to 1,526 s each on 16 vCPUs (AMD EPYC, Intel Xeon).", "r²SCAN single point, with a search for lower electronic states, in the DFT code, 4 runs (216 atoms): 59 to 164 s each on one H100.", "r²SCAN single point, with a search for lower electronic states, in the DFT code, 8 runs (216 atoms): 821 to 2,606 s each on 32 vCPUs (AMD EPYC, Intel Xeon).", "PBEsol single point, with a search for lower electronic states, in the DFT code, 4 runs (216 atoms): 32 to 55 s each on one H100.", "PBEsol single point, with a search for lower electronic states, in the DFT code (216 atoms): 695 s on 16 vCPUs (AMD EPYC).", "RPBE single point, with a search for lower electronic states, in the DFT code, 4 runs (216 atoms): 37 to 49 s each on one H100.", "RPBE single point, with a search for lower electronic states, in the DFT code (216 atoms): 2,165 s on 16 vCPUs (Intel Xeon).", "r²SCAN relaxation, 5 runs (216 atoms): 18 to 45 s each on one H100."]}